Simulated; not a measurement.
{"material": "I4/mmm SnF₄(001) on I4/mmm BaO₂(001)", "family": "junctions of semiconductors and insulators", "design": {"substrate": "BaO2", "film": "SnF4", "fit": 1}, "method": "One abrupt interface between two stoichiometric slabs in vacuum, at 0 K, with the film strained to the substrate. Indices are on the axes of each space group's standard setting. Each crystal was relaxed beforehand in r²SCAN+rVV10 in VASP. The learned potential PET-MAD ranked its faces and endings, and with D3 chose the arrangement, and but for magnetic metals and some other magnets set the film's thinning and inner displacements and each slab's far face, which DFT holds as they are. r²SCAN+rVV10 in our DFT code (PAW, 480 eV, dipole correction) relaxed up to 6 Å on each side of the interface, and the same atoms of each slab alone, for up to three pairs of endings. The values are those of the pair with the highest work of separation less the cost of its two cuts, which is the potential's less what the bare slabs gain in DFT. Band edges are those of the unstrained bulk crystals in HSE06, plus any spin–orbit shift from r²SCAN in VASP, lined up by the atoms' potentials in each slab's middle, and followed to the interface along any field there.", "check_against_measurements": {"summary": "The valence offsets were compared with published measurements on 103 pairs, whatever face was measured, and the conduction offsets on 40, many of them derived from measured gaps. They were 0.91 and 0.93 eV off (root mean square). Half of the valence offsets were within 0.38 eV, but 19 missed by over 1 eV, and the worst by 3.9 eV. Sorted afterwards, those with a face that is said to be made neutral by a partly filled plane, or with a warning of a field, did no better than predicting no change, and those with a gap of over 6 eV were about 1.2 eV off. The work and the dipole are unchecked. About a fifth of the library was added after this comparison: most of its magnets, ordered alloys and semimetals, every crystal of over 24 atoms, and those with Pr, Nd or a noble gas.", "properties": {"valence offset": {"bar": "missed, with a mean error in a change of 0.92 eV, against a bar of 0.35 and 1.76 for predicting no change", "least_change_taken_as_resolved": "0.95 eV"}, "conduction offset": {"bar": "missed, with a mean error in a change of 0.70 eV, against a bar of 0.35 and 1.42 for predicting no change", "least_change_taken_as_resolved": "0.95 eV"}}}, "known_limit": "Our DFT code often warns that a k-mesh, which is shifted off Γ, lacks the crystal's symmetry. For 107 bulk crystals with that warning, the HSE06 gaps were within 0.1 eV of VASP's. Its effect on the slabs is untested.", "warnings": ["Nothing tests how far the two crystals would react in time, or whether this interface could be grown. Other faces, endings or oxygen contents can give very different values."], "caution": "Some of these results are doubtful; see the notes after them.", "substrate": {"formula": "BaO2", "space_group": "I4/mmm", "lattice_lengths_A": [3.79, 3.79, 6.813], "face": "(001)", "cells_in_the_ending": 1, "outer_planes_before_relaxing": "O, Ba at 0.7 Å, O at 1.5 Å", "on_the_relaxed_bare_face": "each element's outermost atom lies at a depth of 0.0 Å for O and 0.8 Å for Ba", "hse06_gap_eV": 3.86, "r2scan_rvv10_gap_without_spin_orbit_coupling_eV": 2.68, "spin_orbit_coupling_included": true, "bare_ionisation_energy_eV": 5.54, "bare_electron_affinity_eV": 1.68}, "film": {"formula": "SnF4", "space_group": "I4/mmm", "lattice_lengths_A": [4.065, 4.065, 7.606], "face": "(001)", "cells_in_the_ending": 1, "outer_planes_before_relaxing": "F, SnF₂ at 1.9 Å", "on_the_relaxed_bare_face": "each element's outermost atom lies at a depth of 0.0 Å for F and 1.9 Å for Sn", "note": "The lattice lengths are the unstrained crystal's, and the bare levels the strained film's.", "hse06_gap_eV": 5.54, "r2scan_rvv10_gap_without_spin_orbit_coupling_eV": 4.07, "spin_orbit_coupling_included": true, "bare_ionisation_energy_eV": 12.14, "bare_electron_affinity_eV": 6.59}, "fit": "4 cells of SnF₄(001) on 5 of BaO₂(001), with [010] along [120], in 71.8 Å² and 190 atoms; the film is strained by +4.3% and +4.3% in the plane and −0.8% along its normal", "values": {"valence_offset_eV": -4.05, "conduction_offset_eV": -2.37, "work_of_separation_J_per_m2": 0.33, "shortest_distance_across_A": 2.64, "interface_dipole_eV": 2.54, "alignment": "staggered (type II), with the lower conduction edge in SnF₄ and the higher valence edge in BaO₂"}, "standard_errors": {}, "definitions": {"valence_offset_eV": "The film's valence edge less the substrate's.", "conduction_offset_eV": "The film's conduction edge less the substrate's.", "work_of_separation_J_per_m2": "The energy to part the interface into two relaxed slabs, with the film still strained.", "shortest_distance_across_A": "The shortest distance between an atom of the substrate and one of the film.", "interface_dipole_eV": "How far joining raises the film's levels against the substrate's, from where a common vacuum level puts them."}, "search": ["the learned potential PET-MAD, with D3's dispersion, relaxed 32 placings, and has a work of separation of 0.49 J/m² for this one", "BaO₂ ends, before relaxing and in one cell of its face, in O, Ba at 0.7 Å, O at 1.5 Å", "SnF₄ ends, before relaxing and in one cell of its face, in F, SnF₂ at 1.9 Å"], "other_endings": [], "bonding": "shortest distance across 2.64 Å (F–O, the film's atom first); contacts within 1.17 times their covalent radii and 0.7 Å of both atoms' shortest: F–Ba 5.6 per nm² at 2.92–2.93 Å", "structure": {"cell_A": [[3.79, 7.581, 0.0], [-7.581, 3.79, 0.0], [0.0, 0.0, 53.76]], "symbols": "O Ba O O Ba O O Ba O O Ba O O Ba O O Ba O O Ba O O Ba O O Ba O O Ba O O Ba O O Ba O O Ba O O Ba O O Ba O O Ba O O Ba O O Ba O O Ba O O Ba O O Ba O O Ba O O Ba O O Ba O O Ba O O Ba O O Ba O O Ba O O Ba O O Ba O F Sn F F F F Sn F F F F Sn F F F F Sn F F F F Sn F F F F Sn F F F F Sn F F F F Sn F F F F Sn F F F F Sn F F F F Sn F F F F Sn F F F F Sn F F F F Sn F F F F Sn F F F F Sn F F F F Sn F F F F Sn F F F F Sn F F F F Sn F F F", "substrate_atoms": 90, "positions_from_the_learned_potential_A": [[-0.0, 7.57, 7.1], [-1.9, 5.67, 7.86], [-3.8, 3.78, 8.59], [-1.9, 5.69, 10.49], [-3.79, 3.78, 11.24], [-1.9, 5.69, 11.97], [-0.0, 7.58, 13.89], [-1.9, 5.69, 14.63], [-3.79, 3.79, 15.38], [-1.9, 5.69, 17.3], [-3.79, 3.79, 18.04], [-1.9, 5.69, 18.78], [-0.0, 7.58, 20.7], [-1.9, 5.67, 21.48], [-3.8, 3.79, 22.18], [-1.87, 5.66, 24.04], [-3.82, 3.77, 24.94], [-1.86, 5.66, 25.51], [-3.79, 3.78, 7.1], [-1.9, 9.46, 7.86], [-3.8, 7.57, 8.59], [-1.9, 9.48, 10.49], [-3.79, 7.57, 11.24], [-1.9, 9.48, 11.97], [-3.79, 3.79, 13.89], [-1.9, 9.48, 14.63], [-3.79, 7.58, 15.38], [-1.9, 9.48, 17.3], [-3.79, 7.58, 18.04], [-1.9, 9.48, 18.78], [-3.79, 3.79, 20.7], [-1.9, 9.47, 21.48], [-3.79, 7.57, 22.18], [-1.92, 9.46, 24.04], [-3.77, 7.56, 24.94], [-1.92, 9.45, 25.51], [-3.79, 7.57, 7.1], [-5.69, 5.67, 7.86], [3.78, 7.57, 8.59], [-5.69, 5.69, 10.49], [3.79, 7.57, 11.24], [-5.69, 5.69, 11.97], [-3.79, 7.58, 13.89], [-5.69, 5.69, 14.63], [-7.58, 3.79, 15.38], [-5.69, 5.69, 17.3], [0.0, 0.0, 18.04], [-5.69, 5.69, 18.78], [-3.79, 7.58, 20.7], [-5.69, 5.68, 21.5], [-0.0, 0.01, 22.18], [-5.68, 5.69, 24.1], [-0.02, 0.03, 24.94], [-5.68, 5.69, 25.58], [-3.79, 11.36, 7.1], [1.89, 5.67, 7.86], [-0.01, 3.78, 8.59], [1.89, 5.69, 10.49], [-0.0, 3.78, 11.24], [1.9, 5.69, 11.97], [3.79, 7.58, 13.89], [1.9, 5.69, 14.63], [0.0, 3.79, 15.38], [1.9, 5.69, 17.3], [0.0, 3.79, 18.04], [1.9, 5.69, 18.78], [3.79, 7.58, 20.7], [1.9, 5.68, 21.48], [0.01, 3.79, 22.18], [1.93, 5.72, 24.04], [0.03, 3.81, 24.94], [1.92, 5.72, 25.51], [-0.0, 3.78, 7.1], [-1.9, 1.88, 7.86], [-0.01, 7.57, 8.59], [-1.9, 1.9, 10.49], [-0.0, 7.57, 11.24], [-1.9, 1.9, 11.97], [-0.0, 3.79, 13.89], [-1.9, 1.9, 14.63], [0.0, 7.58, 15.38], [-1.9, 1.9, 17.3], [0.0, 7.58, 18.04], [-1.9, 1.9, 18.78], [-0.0, 3.79, 20.7], [-1.89, 1.9, 21.48], [-0.0, 7.58, 22.17], [-1.92, 1.93, 24.04], [-0.0, 7.58, 24.84], [-1.93, 1.92, 25.51], [-0.93, 0.97, 46.66], [-0.93, 0.97, 44.79], [0.02, 2.86, 44.8], [-6.61, 3.81, 44.81], [-2.82, 6.66, 42.91], [-5.66, 5.71, 42.76], [-5.66, 5.71, 40.88], [-6.61, 3.82, 40.88], [0.02, 2.87, 40.88], [-5.66, 5.71, 38.99], [-0.92, 0.97, 39.0], [-0.93, 0.97, 37.11], [0.02, 2.87, 37.11], [-6.61, 3.82, 37.11], [-2.82, 6.66, 35.22], [-5.66, 5.71, 35.23], [-5.66, 5.71, 33.34], [-6.61, 3.82, 33.33], [0.02, 2.87, 33.34], [-5.66, 5.71, 31.44], [-0.93, 0.9, 31.41], [-0.91, 0.88, 29.54], [-0.02, 2.79, 29.46], [-6.55, 3.78, 29.46], [-2.98, 6.86, 27.64], [0.96, 4.76, 46.66], [0.97, 4.76, 44.79], [1.92, 6.65, 44.8], [-4.72, 7.6, 44.81], [-4.71, 2.87, 42.91], [-3.77, 9.5, 42.76], [-3.77, 9.5, 40.88], [-4.72, 7.61, 40.88], [1.92, 6.66, 40.88], [-3.77, 9.5, 38.99], [0.97, 4.76, 39.0], [0.97, 4.76, 37.11], [1.92, 6.66, 37.11], [-4.71, 7.61, 37.11], [-4.72, 2.87, 35.22], [-3.77, 9.5, 35.23], [-3.77, 9.5, 33.34], [-4.72, 7.61, 33.33], [1.92, 6.66, 33.34], [-3.77, 9.5, 31.43], [0.89, 4.77, 31.42], [0.87, 4.73, 29.54], [1.86, 6.59, 29.39], [-4.8, 7.63, 29.46], [-4.52, 3.01, 27.64], [-4.72, 2.86, 46.66], [-4.72, 2.86, 44.79], [-3.77, 4.76, 44.8], [-2.82, 1.91, 44.81], [0.97, 4.76, 42.91], [-1.87, 3.82, 42.76], [-1.87, 3.82, 40.88], [-2.82, 1.92, 40.88], [-3.77, 4.76, 40.88], [-1.87, 3.81, 38.99], [-4.71, 2.87, 39.0], [-4.72, 2.87, 37.11], [-3.77, 4.76, 37.11], [-2.82, 1.92, 37.11], [0.97, 4.76, 35.22], [-1.87, 3.81, 35.23], [-1.87, 3.82, 33.34], [-2.82, 1.92, 33.33], [-3.77, 4.76, 33.34], [-1.87, 3.81, 31.43], [-4.64, 2.87, 31.41], [-4.64, 2.89, 29.54], [-3.74, 4.83, 29.46], [-2.77, 1.87, 29.39], [0.75, 4.61, 27.64], [-2.83, 6.66, 46.66], [-2.82, 6.65, 44.79], [-1.87, 8.55, 44.8], [-0.93, 5.7, 44.81], [-0.92, 0.97, 42.91], [0.02, 7.61, 42.76], [0.02, 7.61, 40.88], [-0.93, 5.71, 40.88], [-1.87, 8.55, 40.88], [0.02, 7.6, 38.99], [-2.82, 6.66, 39.0], [-2.82, 6.66, 37.11], [-1.87, 8.55, 37.11], [-0.92, 5.71, 37.11], [-0.92, 0.97, 35.22], [0.02, 7.6, 35.23], [0.02, 7.61, 33.34], [-0.93, 5.71, 33.33], [-1.87, 8.55, 33.34], [0.02, 7.61, 31.44], [-2.82, 6.74, 31.42], [-2.86, 6.74, 29.54], [-1.83, 8.61, 29.39], [-1.0, 5.75, 29.4], [-0.78, 0.76, 27.64]], "relaxed_positions_A": [[-0.0, 7.57, 7.1], [-1.9, 5.67, 7.86], [-3.8, 3.78, 8.59], [-1.9, 5.69, 10.49], [-3.79, 3.78, 11.24], [-1.9, 5.69, 11.97], [0.0, 7.58, 13.89], [-1.9, 5.69, 14.63], [-3.79, 3.79, 15.38], [-1.9, 5.69, 17.3], [-3.79, 3.79, 18.04], [-1.9, 5.69, 18.78], [0.0, 7.58, 20.7], [-1.9, 5.68, 21.45], [-3.8, 3.79, 22.18], [-1.87, 5.66, 24.06], [-3.81, 3.79, 24.91], [-1.86, 5.66, 25.53], [-3.79, 3.78, 7.1], [-1.9, 9.46, 7.86], [-3.8, 7.57, 8.59], [-1.9, 9.48, 10.49], [-3.79, 7.57, 11.24], [-1.9, 9.48, 11.97], [-3.79, 3.79, 13.89], [-1.9, 9.48, 14.63], [-3.79, 7.58, 15.38], [-1.9, 9.48, 17.3], [-3.79, 7.58, 18.04], [-1.9, 9.48, 18.78], [-3.79, 3.79, 20.7], [-1.9, 9.48, 21.45], [-3.79, 7.57, 22.18], [-1.93, 9.45, 24.06], [-3.78, 7.56, 24.91], [-1.92, 9.45, 25.53], [-3.79, 7.57, 7.1], [-5.69, 5.67, 7.86], [3.78, 7.57, 8.59], [-5.69, 5.69, 10.49], [3.79, 7.57, 11.24], [-5.69, 5.69, 11.97], [-3.79, 7.58, 13.89], [-5.69, 5.69, 14.63], [-7.58, 3.79, 15.38], [-5.69, 5.69, 17.3], [0.0, 0.0, 18.04], [-5.69, 5.69, 18.78], [-3.79, 7.58, 20.7], [-5.69, 5.69, 21.47], [0.0, 0.01, 22.18], [-5.68, 5.69, 24.12], [-0.0, 0.03, 24.91], [-5.68, 5.69, 25.6], [-3.79, 11.36, 7.1], [1.89, 5.67, 7.86], [-0.01, 3.78, 8.59], [1.89, 5.69, 10.49], [-0.0, 3.78, 11.24], [1.9, 5.69, 11.97], [3.79, 7.58, 13.89], [1.9, 5.69, 14.63], [0.0, 3.79, 15.38], [1.9, 5.69, 17.3], [0.0, 3.79, 18.04], [1.9, 5.69, 18.78], [3.79, 7.58, 20.7], [1.9, 5.69, 21.45], [0.01, 3.79, 22.18], [1.93, 5.72, 24.06], [0.02, 3.8, 24.91], [1.92, 5.72, 25.53], [-0.0, 3.78, 7.1], [-1.9, 1.88, 7.86], [-0.01, 7.57, 8.59], [-1.9, 1.9, 10.49], [-0.0, 7.57, 11.24], [-1.9, 1.9, 11.97], [0.0, 3.79, 13.89], [-1.9, 1.9, 14.63], [0.0, 7.58, 15.38], [-1.9, 1.9, 17.3], [0.0, 7.58, 18.04], [-1.9, 1.9, 18.78], [0.0, 3.79, 20.7], [-1.89, 1.9, 21.45], [-0.0, 7.58, 22.17], [-1.92, 1.93, 24.06], [0.0, 7.58, 24.83], [-1.93, 1.92, 25.53], [-0.94, 0.97, 46.62], [-0.93, 0.96, 44.75], [0.02, 2.86, 44.76], [-6.62, 3.81, 44.76], [-2.83, 6.66, 42.87], [-5.67, 5.71, 42.72], [-5.67, 5.71, 40.84], [-6.62, 3.81, 40.84], [0.02, 2.87, 40.84], [-5.67, 5.71, 38.95], [-0.93, 0.97, 38.95], [-0.93, 0.97, 37.07], [0.01, 2.86, 37.06], [-6.62, 3.81, 37.06], [-2.83, 6.65, 35.18], [-5.67, 5.71, 35.18], [-5.67, 5.71, 33.29], [-6.62, 3.81, 33.29], [0.02, 2.87, 33.29], [-5.67, 5.71, 31.4], [-0.93, 0.9, 31.41], [-0.9, 0.89, 29.52], [-0.02, 2.8, 29.47], [-6.55, 3.77, 29.47], [-2.97, 6.84, 27.62], [0.96, 4.76, 46.62], [0.96, 4.75, 44.75], [1.91, 6.65, 44.76], [-4.72, 7.6, 44.76], [-4.72, 2.86, 42.87], [-3.77, 9.5, 42.72], [-3.78, 9.5, 40.84], [-4.72, 7.6, 40.84], [1.91, 6.66, 40.84], [-3.77, 9.5, 38.95], [0.96, 4.76, 38.95], [0.96, 4.76, 37.07], [1.91, 6.66, 37.06], [-4.72, 7.6, 37.06], [-4.72, 2.86, 35.18], [-3.77, 9.5, 35.18], [-3.78, 9.5, 33.29], [-4.72, 7.6, 33.29], [1.91, 6.66, 33.29], [-3.78, 9.5, 31.4], [0.89, 4.76, 31.41], [0.88, 4.73, 29.52], [1.86, 6.6, 29.4], [-4.79, 7.64, 29.47], [-4.54, 3.01, 27.62], [-4.73, 2.86, 46.62], [-4.72, 2.86, 44.75], [-3.77, 4.75, 44.76], [-2.83, 1.91, 44.76], [0.96, 4.76, 42.87], [-1.88, 3.81, 42.72], [-1.88, 3.81, 40.84], [-2.83, 1.92, 40.84], [-3.77, 4.76, 40.84], [-1.88, 3.81, 38.95], [-4.72, 2.86, 38.95], [-4.72, 2.87, 37.07], [-3.78, 4.76, 37.06], [-2.83, 1.92, 37.06], [0.96, 4.76, 35.18], [-1.88, 3.81, 35.18], [-1.88, 3.81, 33.29], [-2.83, 1.92, 33.29], [-3.77, 4.76, 33.29], [-1.88, 3.81, 31.4], [-4.65, 2.86, 31.41], [-4.64, 2.89, 29.52], [-3.74, 4.82, 29.46], [-2.77, 1.87, 29.4], [0.77, 4.61, 27.63], [-2.83, 6.65, 46.62], [-2.83, 6.65, 44.75], [-1.88, 8.54, 44.76], [-0.93, 5.7, 44.76], [-0.93, 0.97, 42.87], [0.02, 7.6, 42.72], [0.02, 7.6, 40.84], [-0.93, 5.71, 40.84], [-1.88, 8.55, 40.84], [0.02, 7.6, 38.95], [-2.83, 6.65, 38.95], [-2.83, 6.66, 37.07], [-1.88, 8.55, 37.06], [-0.93, 5.71, 37.06], [-0.93, 0.97, 35.18], [0.02, 7.6, 35.18], [0.02, 7.6, 33.29], [-0.93, 5.71, 33.29], [-1.88, 8.55, 33.29], [0.01, 7.6, 31.4], [-2.83, 6.73, 31.41], [-2.86, 6.73, 29.52], [-1.84, 8.61, 29.41], [-0.99, 5.75, 29.4], [-0.79, 0.78, 27.62]], "largest_force_eV_per_A": 0.019}, "notes_on_the_results": {"warnings": ["In the slab of SnF₄, the elements' potentials have shifted from the bulk's by amounts that differ by 0.44 eV, and their mean places its edges.", "The joined cell has next to no gap in r²SCAN, so the offsets depend on how the states there are filled."]}, "run_times": ["structure search with the learned potential PET-MAD and D3 (190 atoms): 682 s on 16 vCPUs (AMD EPYC).", "r²SCAN+rVV10 potentials and edges of a bulk crystal in our DFT code, 2 runs (3 to 5 atoms): 4 to 5 s each on 16 vCPUs (AMD EPYC, Intel Xeon).", "HSE06 band edges of a bulk crystal in our DFT code, 2 runs (3 to 5 atoms): 6 to 8 s each on 16 vCPUs (AMD EPYC).", "r²SCAN+rVV10 relaxation of a slab in our DFT code, 3 runs (90 to 190 atoms): 34 to 778 s each on 16 vCPUs (AMD EPYC, Intel Xeon).", "r²SCAN+rVV10 single point of a slab in our DFT code (190 atoms): 295 s on 60 vCPUs (Intel Xeon).", "r²SCAN+rVV10 single point of a slab in our DFT code, 2 runs (90 to 100 atoms): 50 to 94 s each on 16 vCPUs (AMD EPYC, Intel Xeon)."]}